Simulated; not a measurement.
{"formula": "RbBiP4O12", "space_group": "C2/c", "property": "Bader charges", "method": {"name": "r²SCAN, with Bader's analysis of the density", "program": "our DFT code", "known_error": "In our tests on over 100 crystals, our DFT code's and VASP's mean charges of an element differed by 0.01 e in the median, and by about 0.3 e at most, in perchlorates, where our DFT code's match a calculation with all the electrons."}, "notes": ["Sites are numbered by element in the order of the structure's list, and are given only where an element's atoms differ by 0.05 e or more.", "A Bader charge is not an oxidation state: in a salt it's usually smaller, and in an alloy it also counts how the atoms share the space.", "Our own script averages the atoms' charges, and gives any maximum of the density on a bond between two like atoms of a non-metal or metalloid to those atoms.", "The values leave out spin–orbit coupling.", "The remaining notes are on the crystal's structure and ground state.", "With spin–orbit coupling a gap in r²SCAN is usually too narrow, so it needn't be nearer the real one than the gap without."], "values": {"mean_charges_e": {"Rb": 0.91, "Bi": 2.26, "P": 3.87, "O": -1.56}, "charges_of_unlike_sites_e": {"O1": -1.52, "O2": -1.61, "O3": -1.61, "O4": -1.54, "O5": -1.53, "O6": -1.52}, "mean_basin_volumes_Å3": {"Rb": 26.1, "Bi": 16.3, "P": 2.9, "O": 16.0}}, "structure": {"cell": {"a": 7.856, "b": 12.697, "c": 10.586, "beta": 110.85}, "sites": [["Rb", "4e", 0, 0.1828, 0.25], ["Bi", "4e", 0, 0.8773, 0.25], ["P", "8f", 0.0386, 0.3318, 0.9947], ["P", "8f", 0.2164, 0.4787, 0.4376], ["O", "8f", 0.0681, 0.25, 0.6031], ["O", "8f", 0.0686, 0.4282, 0.9094], ["O", "8f", 0.0947, 0.3767, 0.4328], ["O", "8f", 0.1463, 0.0094, 0.4233], ["O", "8f", 0.2073, 0.2993, 0.1072], ["O", "8f", 0.227, 0.0279, 0.6816]], "relaxed_in": "r²SCAN", "starting_structure": "a guess, made by putting other elements into another crystal's structure, and relaxing or resizing it with learned potentials"}, "ground_state": {"method": "r²SCAN", "program": "our DFT code", "energy_above_hull_meV_per_atom": 0, "magnetic_order": "none"}, "notes_on_the_results": {"notes": ["The remaining notes are on the crystal's structure and ground state.", "Without spin–orbit coupling, a wide gap in r²SCAN of an oxide of Bi is typically within about 10% of the measured edge of absorption."]}, "run_times": {"this_property": ["Our DFT code, r²SCAN single point with Bader charges (36 atoms, 100 k-points): 29 s on 16 vCPUs (Intel Xeon)."]}}